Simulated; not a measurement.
{"material": "F-43m BP(110) on Cmcm BaZnOS(110)", "family": "junctions of semiconductors and insulators", "design": {"substrate": "BaZnOS", "film": "BP", "fit": 1}, "method": "One abrupt interface between two stoichiometric slabs in vacuum, at 0 K, with the film strained to the substrate. Indices are on the axes of each space group's standard setting. Each crystal was relaxed beforehand in r²SCAN+rVV10 in VASP. The learned potential PET-MAD ranked its faces and endings, and with D3 chose the arrangement, and but for magnetic metals and some other magnets set the film's thinning and inner displacements and each slab's far face, which DFT holds as they are. r²SCAN+rVV10 in our DFT code (PAW, 480 eV, dipole correction) relaxed up to 6 Å on each side of the interface, and the same atoms of each slab alone, for up to three pairs of endings. The values are those of the pair with the highest work of separation less the cost of its two cuts, which is the potential's less what the bare slabs gain in DFT. Band edges are those of the unstrained bulk crystals in HSE06, plus any spin–orbit shift from r²SCAN in VASP, lined up by the atoms' potentials in each slab's middle, and followed to the interface along any field there.", "check_against_measurements": {"summary": "The valence offsets were compared with published measurements on 103 pairs, whatever face was measured, and the conduction offsets on 40, many of them derived from measured gaps. They were 0.91 and 0.93 eV off (root mean square). Half of the valence offsets were within 0.38 eV, but 19 missed by over 1 eV, and the worst by 3.9 eV. Sorted afterwards, those with a face that is said to be made neutral by a partly filled plane, or with a warning of a field, did no better than predicting no change, and those with a gap of over 6 eV were about 1.2 eV off. The work and the dipole are unchecked. About a fifth of the library was added after this comparison: most of its magnets, ordered alloys and semimetals, every crystal of over 24 atoms, and those with Pr, Nd or a noble gas.", "properties": {"valence offset": {"bar": "missed, with a mean error in a change of 0.92 eV, against a bar of 0.35 and 1.76 for predicting no change", "least_change_taken_as_resolved": "0.95 eV"}, "conduction offset": {"bar": "missed, with a mean error in a change of 0.70 eV, against a bar of 0.35 and 1.42 for predicting no change", "least_change_taken_as_resolved": "0.95 eV"}}}, "known_limit": "Our DFT code often warns that a k-mesh, which is shifted off Γ, lacks the crystal's symmetry. For 107 bulk crystals with that warning, the HSE06 gaps were within 0.1 eV of VASP's. Its effect on the slabs is untested.", "warnings": ["Nothing tests how far the two crystals would react in time, or whether this interface could be grown. Other faces, endings or oxygen contents can give very different values."], "caution": "Some of these results are doubtful; see the notes after them.", "substrate": {"formula": "BaZnOS", "space_group": "Cmcm", "lattice_lengths_A": [3.932, 12.838, 6.094], "face": "(110)", "cells_in_the_ending": 1, "outer_planes_before_relaxing": "Zn, O₂ at 0.4 Å, Zn at 0.7 Å, S at 1.5 Å", "on_the_relaxed_bare_face": "each element's outermost atom lies at a depth of 0.0 Å for Zn, 0.4 Å for O, 1.1 Å for S and 1.5 Å for Ba", "hse06_gap_eV": 3.38, "r2scan_rvv10_gap_without_spin_orbit_coupling_eV": 2.62, "spin_orbit_coupling_included": true, "bare_ionisation_energy_eV": 5.3, "bare_electron_affinity_eV": 1.92}, "film": {"formula": "BP", "space_group": "F-43m", "lattice_lengths_A": [4.527, 4.527, 4.527], "face": "(110)", "cells_in_the_ending": 1, "outer_planes_before_relaxing": "BP, BP at 1.6 Å", "on_the_relaxed_bare_face": "each element's outermost atom lies at a depth of 0.0 Å for P and 0.5 Å for B", "note": "The lattice lengths are the unstrained crystal's, and the bare levels the strained film's.", "hse06_gap_eV": 1.95, "r2scan_rvv10_gap_without_spin_orbit_coupling_eV": 1.38, "spin_orbit_coupling_included": false, "bare_ionisation_energy_eV": 5.81, "bare_electron_affinity_eV": 3.86}, "fit": "6 cells of BP(110) on 2 of BaZnOS(110), with [1-10] along [001], in 81.8 Å² and 248 atoms; the film is strained by −1.1% and −4.8% in the plane and +0.8% along its normal", "values": {"valence_offset_eV": 1.4, "conduction_offset_eV": -0.03, "work_of_separation_J_per_m2": 1.78, "shortest_distance_across_A": 1.5, "interface_dipole_eV": 1.91, "alignment": "between types I and II, as the two conduction edges are nearly level"}, "standard_errors": {}, "definitions": {"valence_offset_eV": "The film's valence edge less the substrate's.", "conduction_offset_eV": "The film's conduction edge less the substrate's.", "work_of_separation_J_per_m2": "The energy to part the interface into two relaxed slabs, with the film still strained.", "shortest_distance_across_A": "The shortest distance between an atom of the substrate and one of the film.", "interface_dipole_eV": "How far joining raises the film's levels against the substrate's, from where a common vacuum level puts them."}, "search": ["the learned potential PET-MAD, with D3's dispersion, relaxed 48 placings of 3 pairs of endings, and has a work of separation of 1.70 J/m² for this one", "BaZnOS ends, before relaxing and in one cell of its face, in Zn, O₂ at 0.4 Å, Zn at 0.7 Å, S at 1.5 Å", "BP ends, before relaxing and in one cell of its face, in BP, BP at 1.6 Å"], "other_endings": ["in the same DFT with BaZnOS ending in S, Ba at 0.3 Å, Ba at 1.1 Å, S at 1.5 Å, which ranks 1.16 J/m² behind: valence offset +1.01 eV, conduction offset −0.42 eV, dipole +1.71 eV and work of separation 0.61 J/m², with a bare ionisation energy of 5.11 eV for BaZnOS and B–S nearest across (its joined cell's furthest atom, of S, moved 1.20 Å; less sure, for a rearranged joined cell)", "in the same DFT with BaZnOS ending in Ba, S at 0.3 Å, Zn at 1.1 Å, O₂ at 1.5 Å, which ranks 1.34 J/m² behind: valence offset +0.40 eV, conduction offset −1.03 eV, dipole +1.59 eV and work of separation 0.53 J/m², with a bare ionisation energy of 4.62 eV for BaZnOS and B–S nearest across (its joined cell's furthest atom, of Zn, moved 1.56 Å; less sure, for a rearranged joined cell)"], "bonding": "shortest distance across 1.50 Å (B–O, the film's atom first); contacts within 1.17 times their covalent radii and 0.7 Å of both atoms' shortest: B–O 2.4 per nm² at 1.50–1.51 Å, P–O 2.4 per nm² at 1.58–1.59 Å, B–Zn 2.4 per nm² at 1.99–2.07 Å, P–Zn 3.7 per nm² at 2.19–2.34 Å, P–Ba 1.2 per nm² at 3.30 Å", "structure": {"cell_A": [[6.094, 0.0, 0.0], [0.0, 13.426, 0.0], [0.0, 0.0, 56.0]], "symbols": "S Ba Ba S Zn O O Zn S Ba Ba S Zn O O Zn S Ba Ba S Zn O O Zn S Ba Ba S Zn O O Zn S Ba Ba S Zn O O Zn S Ba Ba S Zn O O Zn S Ba Ba S Zn O O Zn S Ba Ba S Zn O O Zn S Ba Ba S Zn O O Zn S Ba Ba S Zn O O Zn B P B P B P B P B P B P B P B P B P B P B P B P B P B P B P B P B P B P B P B P B P B P B P B P B P B P B P B P B P B P B P B P B P B P B P B P B P B P B P B P B P B P B P B P B P B P B P B P B P B P B P B P B P B P B P B P B P B P B P B P B P B P B P B P B P B P B P B P B P B P B P B P B P B P B P B P B P B P B P B P B P B P B P B P", "substrate_atoms": 80, "positions_from_the_learned_potential_A": [[1.52, 3.46, 7.57], [4.57, 2.95, 8.15], [1.52, 0.07, 8.81], [4.57, 6.02, 8.9], [1.52, 3.24, 9.83], [3.06, 2.08, 10.31], [6.07, 2.08, 10.32], [4.57, 0.82, 10.64], [1.52, 5.02, 11.39], [4.57, 3.99, 11.76], [1.52, 1.37, 12.54], [4.57, 0.29, 12.89], [1.52, 4.47, 13.66], [3.05, 3.26, 14.03], [0.0, 3.26, 14.03], [4.57, 2.05, 14.4], [1.52, 6.21, 15.18], [4.57, 5.15, 15.5], [1.52, 2.52, 16.31], [4.57, 1.46, 16.63], [1.52, 5.62, 17.42], [3.05, 4.41, 17.79], [0.0, 4.41, 17.79], [4.57, 3.2, 18.16], [1.52, 0.65, 18.94], [4.57, 6.3, 19.26], [1.52, 3.67, 20.07], [4.57, 2.61, 20.39], [1.46, 0.14, 21.21], [3.1, 5.55, 21.6], [0.03, 5.6, 21.43], [4.7, 4.33, 21.89], [1.51, 1.73, 22.83], [4.52, 0.84, 23.17], [1.86, 4.9, 23.98], [4.79, 3.83, 24.11], [5.92, 2.99, 25.91], [2.34, 13.09, 25.84], [5.34, 13.15, 25.84], [5.06, 7.6, 26.01], [1.52, 10.18, 7.57], [4.57, 9.67, 8.15], [1.52, 6.78, 8.81], [4.57, 12.74, 8.9], [1.52, 9.95, 9.83], [3.06, 8.79, 10.31], [6.07, 8.79, 10.32], [4.57, 7.54, 10.64], [1.52, 11.73, 11.39], [4.57, 10.7, 11.76], [1.52, 8.08, 12.54], [4.57, 7.0, 12.89], [1.52, 11.18, 13.66], [3.05, 9.97, 14.03], [0.0, 9.97, 14.03], [4.57, 8.76, 14.4], [1.52, 12.92, 15.18], [4.57, 11.86, 15.5], [1.52, 9.24, 16.31], [4.57, 8.17, 16.63], [1.52, 12.33, 17.42], [3.05, 11.12, 17.79], [0.0, 11.12, 17.79], [4.57, 9.91, 18.16], [1.52, 7.36, 18.94], [4.57, 13.01, 19.26], [1.52, 10.39, 20.07], [4.57, 9.32, 20.39], [1.57, 6.77, 21.23], [2.87, 12.2, 21.5], [5.96, 12.37, 21.57], [4.45, 11.14, 21.87], [1.51, 8.4, 22.97], [4.6, 7.47, 22.84], [1.27, 11.67, 23.84], [4.39, 10.49, 24.03], [2.09, 8.05, 25.3], [3.6, 6.86, 25.12], [0.7, 6.73, 25.93], [3.94, 11.77, 25.86], [2.25, 3.56, 47.93], [0.72, 2.59, 48.43], [0.73, 1.59, 46.67], [2.25, 4.93, 46.64], [2.25, 3.82, 45.01], [0.73, 2.67, 45.03], [0.72, 1.59, 43.41], [2.25, 4.92, 43.41], [2.25, 3.83, 41.8], [0.72, 2.68, 41.8], [0.72, 1.59, 40.19], [2.25, 4.92, 40.19], [2.25, 3.83, 38.58], [0.72, 2.68, 38.58], [0.72, 1.59, 36.96], [2.25, 4.92, 36.96], [2.25, 3.83, 35.35], [0.72, 2.68, 35.35], [0.72, 1.59, 33.74], [2.25, 4.92, 33.74], [2.24, 3.83, 32.14], [0.73, 2.68, 32.14], [0.7, 1.58, 30.54], [2.25, 4.91, 30.52], [2.25, 3.82, 28.92], [0.73, 2.65, 28.9], [0.69, 1.67, 27.25], [2.26, 4.79, 27.23], [2.25, 8.03, 47.93], [0.72, 7.07, 48.43], [0.73, 6.06, 46.67], [2.25, 9.4, 46.64], [2.25, 8.3, 45.01], [0.73, 7.15, 45.03], [0.72, 6.06, 43.41], [2.25, 9.39, 43.41], [2.25, 8.3, 41.8], [0.72, 7.15, 41.8], [0.72, 6.06, 40.19], [2.25, 9.39, 40.19], [2.25, 8.3, 38.58], [0.72, 7.15, 38.58], [0.72, 6.06, 36.96], [2.25, 9.39, 36.96], [2.25, 8.3, 35.35], [0.72, 7.15, 35.35], [0.72, 6.06, 33.74], [2.25, 9.39, 33.74], [2.24, 8.3, 32.12], [0.72, 7.16, 32.12], [0.74, 6.06, 30.5], [2.25, 9.39, 30.49], [2.24, 8.28, 28.86], [0.73, 7.13, 28.87], [0.78, 6.04, 27.23], [2.26, 9.42, 27.19], [2.25, 12.51, 47.93], [0.72, 11.54, 48.43], [0.73, 10.54, 46.67], [2.25, 0.45, 46.64], [2.25, 12.78, 45.01], [0.73, 11.62, 45.03], [0.72, 10.54, 43.41], [2.25, 0.44, 43.41], [2.25, 12.78, 41.8], [0.72, 11.63, 41.8], [0.72, 10.54, 40.19], [2.25, 0.44, 40.19], [2.25, 12.78, 38.58], [0.72, 11.63, 38.58], [0.72, 10.54, 36.96], [2.25, 0.44, 36.96], [2.25, 12.78, 35.35], [0.72, 11.63, 35.35], [0.72, 10.54, 33.74], [2.25, 0.44, 33.74], [2.24, 12.78, 32.12], [0.73, 11.63, 32.13], [0.73, 10.55, 30.52], [2.23, 0.45, 30.52], [2.24, 12.84, 28.85], [0.71, 11.69, 28.88], [0.71, 10.32, 27.59], [2.21, 0.55, 27.14], [5.29, 3.56, 47.93], [3.77, 2.59, 48.43], [3.77, 1.59, 46.67], [5.3, 4.93, 46.64], [5.3, 3.82, 45.01], [3.77, 2.67, 45.03], [3.77, 1.59, 43.41], [5.29, 4.92, 43.41], [5.29, 3.83, 41.8], [3.77, 2.68, 41.8], [3.77, 1.59, 40.19], [5.29, 4.92, 40.19], [5.29, 3.83, 38.58], [3.77, 2.68, 38.58], [3.77, 1.59, 36.96], [5.29, 4.92, 36.96], [5.29, 3.83, 35.35], [3.77, 2.68, 35.35], [3.77, 1.59, 33.74], [5.29, 4.92, 33.74], [5.3, 3.82, 32.14], [3.76, 2.69, 32.14], [3.76, 1.59, 30.55], [5.32, 4.91, 30.55], [5.31, 3.82, 28.96], [3.77, 2.69, 28.95], [3.77, 1.45, 27.55], [5.35, 4.83, 27.31], [5.29, 8.03, 47.93], [3.77, 7.07, 48.43], [3.77, 6.06, 46.67], [5.3, 9.4, 46.64], [5.3, 8.3, 45.01], [3.77, 7.15, 45.03], [3.77, 6.06, 43.41], [5.29, 9.39, 43.41], [5.29, 8.3, 41.8], [3.77, 7.15, 41.8], [3.77, 6.06, 40.19], [5.29, 9.39, 40.19], [5.29, 8.3, 38.58], [3.77, 7.15, 38.58], [3.77, 6.06, 36.96], [5.29, 9.39, 36.96], [5.29, 8.3, 35.35], [3.77, 7.15, 35.35], [3.77, 6.06, 33.74], [5.29, 9.39, 33.74], [5.29, 8.31, 32.13], [3.77, 7.16, 32.13], [3.78, 6.05, 30.53], [5.29, 9.41, 30.52], [5.3, 8.28, 28.96], [3.76, 7.15, 28.89], [3.78, 5.82, 27.5], [5.21, 9.4, 27.33], [5.29, 12.51, 47.93], [3.77, 11.54, 48.43], [3.77, 10.54, 46.67], [5.3, 0.45, 46.64], [5.3, 12.78, 45.01], [3.77, 11.62, 45.03], [3.77, 10.54, 43.41], [5.29, 0.44, 43.41], [5.29, 12.78, 41.8], [3.77, 11.63, 41.8], [3.77, 10.54, 40.19], [5.29, 0.44, 40.19], [5.29, 12.78, 38.58], [3.77, 11.63, 38.58], [3.77, 10.54, 36.96], [5.29, 0.44, 36.96], [5.29, 12.78, 35.35], [3.77, 11.63, 35.35], [3.77, 10.54, 33.74], [5.29, 0.44, 33.74], [5.3, 12.77, 32.12], [3.77, 11.63, 32.14], [3.77, 10.56, 30.53], [5.28, 0.44, 30.51], [5.25, 12.79, 28.87], [3.74, 11.65, 28.91], [3.74, 10.54, 27.41], [5.32, 0.51, 27.23]], "relaxed_positions_A": [[1.52, 3.46, 7.57], [4.57, 2.95, 8.15], [1.52, 0.07, 8.81], [4.57, 6.02, 8.9], [1.52, 3.24, 9.83], [3.06, 2.08, 10.31], [6.07, 2.08, 10.32], [4.57, 0.82, 10.64], [1.52, 5.02, 11.39], [4.57, 3.99, 11.76], [1.52, 1.37, 12.54], [4.57, 0.29, 12.89], [1.52, 4.47, 13.66], [3.05, 3.26, 14.03], [0.0, 3.26, 14.03], [4.57, 2.05, 14.4], [1.52, 6.21, 15.18], [4.57, 5.15, 15.5], [1.52, 2.52, 16.31], [4.57, 1.46, 16.63], [1.52, 5.62, 17.42], [3.05, 4.41, 17.79], [0.0, 4.41, 17.79], [4.57, 3.2, 18.16], [1.52, 0.65, 18.94], [4.57, 6.3, 19.26], [1.52, 3.67, 20.07], [4.57, 2.61, 20.39], [1.48, 0.13, 21.19], [3.13, 5.58, 21.58], [0.04, 5.6, 21.49], [4.69, 4.32, 21.86], [1.5, 1.74, 22.78], [4.51, 0.86, 23.13], [1.72, 4.77, 23.89], [4.7, 3.88, 24.08], [5.84, 3.11, 25.92], [2.32, 13.14, 25.8], [5.3, 13.24, 25.79], [5.24, 7.87, 25.97], [1.52, 10.18, 7.57], [4.57, 9.67, 8.15], [1.52, 6.78, 8.81], [4.57, 12.74, 8.9], [1.52, 9.95, 9.83], [3.06, 8.79, 10.31], [6.07, 8.79, 10.32], [4.57, 7.54, 10.64], [1.52, 11.73, 11.39], [4.57, 10.7, 11.76], [1.52, 8.08, 12.54], [4.57, 7.0, 12.89], [1.52, 11.18, 13.66], [3.05, 9.97, 14.03], [0.0, 9.97, 14.03], [4.57, 8.76, 14.4], [1.52, 12.92, 15.18], [4.57, 11.86, 15.5], [1.52, 9.24, 16.31], [4.57, 8.17, 16.63], [1.52, 12.33, 17.42], [3.05, 11.12, 17.79], [0.0, 11.12, 17.79], [4.57, 9.91, 18.16], [1.52, 7.36, 18.94], [4.57, 13.01, 19.26], [1.52, 10.39, 20.07], [4.57, 9.32, 20.39], [1.59, 6.77, 21.22], [2.93, 12.25, 21.53], [6.02, 12.33, 21.58], [4.48, 11.12, 21.87], [1.58, 8.32, 23.05], [4.63, 7.38, 22.91], [1.28, 11.68, 23.85], [4.44, 10.44, 24.02], [2.1, 8.03, 25.37], [3.66, 6.8, 25.73], [0.67, 6.73, 25.81], [3.97, 11.81, 25.8], [2.2, 3.65, 47.9], [0.67, 2.69, 48.4], [0.68, 1.68, 46.63], [2.2, 5.03, 46.61], [2.2, 3.92, 44.98], [0.68, 2.77, 45.0], [0.67, 1.68, 43.38], [2.2, 5.01, 43.38], [2.2, 3.92, 41.77], [0.67, 2.78, 41.77], [0.67, 1.68, 40.16], [2.2, 5.01, 40.16], [2.2, 3.92, 38.54], [0.67, 2.78, 38.54], [0.67, 1.68, 36.93], [2.2, 5.01, 36.93], [2.2, 3.92, 35.32], [0.67, 2.78, 35.32], [0.67, 1.68, 33.71], [2.2, 5.01, 33.71], [2.2, 3.92, 32.1], [0.67, 2.78, 32.1], [0.67, 1.69, 30.49], [2.19, 5.0, 30.47], [2.19, 3.9, 28.86], [0.68, 2.74, 28.86], [0.66, 1.74, 27.18], [2.19, 4.83, 27.16], [2.2, 8.13, 47.9], [0.67, 7.17, 48.4], [0.68, 6.16, 46.63], [2.2, 9.5, 46.61], [2.2, 8.4, 44.98], [0.68, 7.25, 45.0], [0.67, 6.16, 43.38], [2.2, 9.49, 43.38], [2.2, 8.4, 41.77], [0.67, 7.25, 41.77], [0.67, 6.16, 40.16], [2.2, 9.49, 40.16], [2.2, 8.4, 38.54], [0.67, 7.25, 38.54], [0.67, 6.16, 36.93], [2.2, 9.49, 36.93], [2.2, 8.4, 35.32], [0.67, 7.25, 35.32], [0.67, 6.16, 33.71], [2.2, 9.49, 33.71], [2.2, 8.4, 32.08], [0.67, 7.25, 32.08], [0.68, 6.15, 30.46], [2.2, 9.48, 30.46], [2.18, 8.36, 28.84], [0.67, 7.2, 28.81], [0.69, 6.03, 27.14], [2.23, 9.52, 27.17], [2.2, 12.61, 47.9], [0.67, 11.64, 48.4], [0.68, 10.63, 46.63], [2.2, 0.55, 46.61], [2.2, 12.87, 44.98], [0.68, 11.72, 45.0], [0.67, 10.64, 43.38], [2.2, 0.54, 43.38], [2.2, 12.87, 41.77], [0.67, 11.73, 41.77], [0.67, 10.64, 40.16], [2.2, 0.54, 40.16], [2.2, 12.87, 38.54], [0.67, 11.73, 38.54], [0.67, 10.64, 36.93], [2.2, 0.54, 36.93], [2.2, 12.87, 35.32], [0.67, 11.73, 35.32], [0.67, 10.64, 33.71], [2.2, 0.54, 33.71], [2.2, 12.87, 32.09], [0.67, 11.73, 32.1], [0.68, 10.63, 30.49], [2.2, 0.56, 30.48], [2.22, 12.95, 28.83], [0.7, 11.81, 28.87], [0.7, 10.44, 27.59], [2.18, 0.62, 27.08], [5.24, 3.65, 47.9], [3.72, 2.69, 48.4], [3.72, 1.68, 46.63], [5.25, 5.03, 46.61], [5.25, 3.92, 44.98], [3.72, 2.77, 45.0], [3.72, 1.68, 43.38], [5.24, 5.01, 43.38], [5.24, 3.92, 41.77], [3.72, 2.78, 41.77], [3.72, 1.68, 40.16], [5.24, 5.01, 40.16], [5.24, 3.92, 38.54], [3.72, 2.78, 38.54], [3.72, 1.68, 36.93], [5.24, 5.01, 36.93], [5.24, 3.92, 35.32], [3.72, 2.78, 35.32], [3.72, 1.68, 33.71], [5.24, 5.01, 33.71], [5.24, 3.93, 32.11], [3.72, 2.78, 32.12], [3.73, 1.68, 30.54], [5.25, 5.01, 30.5], [5.25, 3.91, 28.92], [3.72, 2.78, 28.94], [3.73, 1.54, 27.51], [5.22, 4.91, 27.27], [5.24, 8.13, 47.9], [3.72, 7.17, 48.4], [3.72, 6.16, 46.63], [5.25, 9.5, 46.61], [5.25, 8.4, 44.98], [3.72, 7.25, 45.0], [3.72, 6.16, 43.38], [5.24, 9.49, 43.38], [5.24, 8.4, 41.77], [3.72, 7.25, 41.77], [3.72, 6.16, 40.16], [5.24, 9.49, 40.16], [5.24, 8.4, 38.54], [3.72, 7.25, 38.54], [3.72, 6.16, 36.93], [5.24, 9.49, 36.93], [5.24, 8.4, 35.32], [3.72, 7.25, 35.32], [3.72, 6.16, 33.71], [5.24, 9.49, 33.71], [5.24, 8.39, 32.1], [3.72, 7.25, 32.07], [3.71, 6.14, 30.44], [5.24, 9.48, 30.49], [5.24, 8.34, 28.92], [3.7, 7.2, 28.77], [3.67, 6.05, 27.04], [5.21, 9.55, 27.37], [5.24, 12.61, 47.9], [3.72, 11.64, 48.4], [3.72, 10.63, 46.63], [5.25, 0.55, 46.61], [5.25, 12.87, 44.98], [3.72, 11.72, 45.0], [3.72, 10.64, 43.38], [5.24, 0.54, 43.38], [5.24, 12.87, 41.77], [3.72, 11.73, 41.77], [3.72, 10.64, 40.16], [5.24, 0.54, 40.16], [5.24, 12.87, 38.54], [3.72, 11.73, 38.54], [3.72, 10.64, 36.93], [5.24, 0.54, 36.93], [5.24, 12.87, 35.32], [3.72, 11.73, 35.32], [3.72, 10.64, 33.71], [5.24, 0.54, 33.71], [5.24, 12.87, 32.09], [3.72, 11.73, 32.11], [3.71, 10.65, 30.51], [5.25, 0.54, 30.48], [5.23, 12.89, 28.84], [3.71, 11.75, 28.9], [3.71, 10.64, 27.39], [5.29, 0.59, 27.18]], "largest_force_eV_per_A": 0.076}, "notes_on_the_results": {"warnings": ["The joined cell has rearranged, moving an atom of Zn in BaZnOS by 2.8 Å, and another search could end elsewhere.", "The crystals have begun to react or mix, and the values include that. These atoms have lost at least half of their shortest bonds to their own crystal, and are bonded to the other: 1 Zn of BaZnOS (from O to B) and 2 O of BaZnOS (from Zn to P)."]}, "run_times": ["structure search with the learned potential PET-MAD and D3 (248 atoms): 1,136 s on 16 vCPUs (AMD EPYC).", "r²SCAN+rVV10 potentials and edges of a bulk crystal in our DFT code, 2 runs (2 to 8 atoms): 6 to 7 s each on 16 vCPUs (Intel Xeon).", "HSE06 band edges of a bulk crystal in our DFT code, 2 runs (2 to 8 atoms): 7 to 10 s each on 16 vCPUs (AMD EPYC, Intel Xeon).", "r²SCAN+rVV10 relaxation of a slab in our DFT code, 7 runs (80 to 248 atoms): 36 to 1,114 s each on 16 vCPUs (AMD EPYC, Intel Xeon).", "r²SCAN+rVV10 single point of a slab in our DFT code, 7 runs (80 to 248 atoms): 37 to 232 s each on 16 vCPUs (AMD EPYC)."]}